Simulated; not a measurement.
{"formula": "K2ThCl6", "space_group": "P2_1/c", "property": "Bader charges", "method": {"name": "r²SCAN+rVV10, with Bader's analysis of the density", "program": "our DFT code", "known_error": "In our tests on over 100 crystals, our DFT code's and VASP's mean charges of an element differed by 0.01 e in the median, and by about 0.3 e at most, in perchlorates, where our DFT code's match a calculation with all the electrons."}, "notes": ["A Bader charge is not an oxidation state: in a salt it's usually smaller, and in an alloy it also counts how the atoms share the space.", "Our own script averages the atoms' charges, and gives any maximum of the density on a bond between two like atoms of a non-metal or metalloid to those atoms.", "The values leave out spin–orbit coupling.", "The remaining notes are on the crystal's structure and ground state.", "The gap of a halide in r²SCAN+rVV10 is typically 25 to 35% too narrow, by our tests."], "caution": "The crystal's structure or ground state is in some doubt; see the notes after the results.", "values": {"mean_charges_e": {"K": 0.87, "Th": 2.6, "Cl": -0.72}, "mean_basin_volumes_Å3": {"K": 21.4, "Th": 19.8, "Cl": 35.8}}, "structure": {"cell": {"a": 7.026, "b": 8.047, "c": 11.809, "beta": 122.59}, "sites": [["K", "4e", 0.2843, 0.0922, 0.7441], ["Th", "2a", 0, 0, 0], ["Cl", "4e", 0.141, 0.0381, 0.2589], ["Cl", "4e", 0.2234, 0.7101, 0.0556], ["Cl", "4e", 0.3691, 0.169, 0.0511]], "relaxed_in": "r²SCAN+rVV10", "starting_structure": "a guess, made by putting other elements into another crystal's structure, and relaxing or resizing it with learned potentials"}, "ground_state": {"method": "r²SCAN+rVV10", "program": "our DFT code", "energy_above_hull_meV_per_atom": 49, "magnetic_order": "none"}, "notes_on_the_results": {"notes": ["The remaining notes are on the crystal's structure and ground state.", "The crystal's relaxation moved far from the starting structure.", "The crystal lies 49 meV per atom above another structure of this formula, one from our own calculations in space group P3."]}, "run_times": {"this_property": ["Our DFT code, r²SCAN+rVV10 single point with Bader charges (18 atoms, 72 k-points): 10 s on 16 vCPUs (AMD EPYC)."]}}